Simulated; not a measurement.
{"formula": "V7As4", "space_group": "C2/m", "property": "orbital make-up of the electronic states", "method": {"name": "r²SCAN, with Löwdin's projections of the states", "program": "our DFT code", "known_error": "In our tests on 61 crystals, our DFT code and VASP agreed within 0.05 eV on a centre and 1 point on a share nine times in ten, but another choice of orbitals often changes a share by 10 to 60% of itself, and typically moves a centre by 0.1 eV, or by 0.3 for an early metal's d and 0.7 for a metal's p."}, "notes": ["Our DFT code projects the states on free atoms' orbitals, made orthogonal by Löwdin's method, and our own script averages over energy, so counts and shares are approximate.", "A shell's centre is the mean energy of the middle 80% of its filled states, over all its element's atoms, and its marks are the means around their 10% and 90% points. Its count includes its share of the bonds, so a formally empty shell has one too.", "Energies are from the Fermi level, and states are counted down to −17 eV. A shell may have gaps between its marks, so its centre is a mean and needn't be a level. Weight in a distant band can pull a mark far out, and the centre too.", "Densities of states are of both spins, and are converged to about 5%, except beside narrow peaks and in dips. Those at the Fermi level are averaged over about 0.1 eV, so beside a steep edge they take in its tail.", "The rest of the states lies in shells that aren't named, such as most elements' outer s, or in no orbital, as between the atoms. Most metals' empty p shells aren't projected on, so their neighbours' counts and shares take in part of that weight.", "The remaining notes are on the crystal's structure and ground state.", "r²SCAN can give a metal moments that are too large, or that the real one lacks, and can choose the wrong order."], "structure": {"cell": {"a": 14.433, "b": 3.38, "c": 13.408, "beta": 104.74}, "sites": [["V", "2a", 0, 0, 0], ["V", "2d", 0, 0.5, 0.5], ["V", "4i", 0.0013, 0, 0.6541], ["V", "4i", 0.1814, 0, 0.5449], ["V", "4i", 0.194, 0, 0.3062], ["V", "4i", 0.2111, 0, 0.7918], ["V", "4i", 0.3383, 0, 0.0315], ["V", "4i", 0.4274, 0, 0.8274], ["As", "4i", 0.0613, 0, 0.8434], ["As", "4i", 0.1773, 0, 0.109], ["As", "4i", 0.3703, 0, 0.3381], ["As", "4i", 0.3716, 0, 0.6011]], "relaxed_in": "r²SCAN", "starting_structure": "a guess, made by putting other elements into another crystal's structure, and relaxing or resizing it with learned potentials"}, "values": {"filled_shells": {"V 3d": {"electrons_per_atom": 4.1, "centre_eV": -2.2, "lower_mark_eV": -5.3, "upper_mark_eV": -0.6}, "As 4s": {"electrons_per_atom": 1.5, "centre_eV": -12.64, "lower_mark_eV": -13.6, "upper_mark_eV": -10.1}, "As 4p": {"electrons_per_atom": 3.8, "centre_eV": -4.88, "lower_mark_eV": -6.7, "upper_mark_eV": -2.8}}, "states_at_the_fermi_level_per_eV_per_atom": 0.65, "mean_states_per_eV_per_atom_in_ranges_from_the_fermi_level": {"−1.5 to 0 eV": 0.62, "−0.3 to 0 eV": 0.59, "0 to 0.3 eV": 0.76, "0 to 1.5 eV": 1.28}, "shares_at_the_fermi_level_percent": {"V 3d": 91, "As 4p": 5, "As 4s": 1, "the rest": 4}, "states_at_the_fermi_level_per_eV_per_atom_of_its_element": {"V 3d": 0.92, "As 4s": 0.011, "As 4p": 0.086}}, "ground_state": {"method": "r²SCAN", "program": "our DFT code", "energy_above_hull_meV_per_atom": 55, "magnetic_order": "antiferromagnetic"}, "notes_on_the_results": {"notes": ["Within 1.5 eV of the Fermi level the density of states, per eV and atom and averaged over about 0.1 eV, is highest (1.65) at +0.75 eV. Within 1.5 eV of the Fermi level it is lowest (0.33) at −0.55 eV."]}, "run_times": {"this_property": ["Our DFT code, r²SCAN single point with density of states (44 atoms, 99 k-points, 475-point k-mesh for the density of states, spin-polarised): 8.4 min on 16 vCPUs (AMD EPYC)."]}}